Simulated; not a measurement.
{"reaction": "TiF4 + SiH(CH3)3 → TiHF3 + SiF(CH3)3", "what": "Exchange of ligands in the gas: F on Ti changes places with H on the Si of SiH(CH3)3.", "about": "One reaction of two uncharged molecules in the gas. The first is a precursor for atomic layer or chemical vapour deposition, a fragment of one or the product of its earlier exchanges, and the other a co-reactant, etchant, by-product or radical that it may meet. Such reactions run where doses overlap, and are only analogues of those on a surface. The reaction was listed by rule, so the same pair may react faster in another way, and its molecules may never have been made. Each is taken as a monomer, though some, such as BH3 and many of Al's, dimerise. Formulas show which atoms are joined, and no multiple bonds.", "method": {"program": "PySCF 2.15.1, in Gaussian basis sets with density fitting. Elements beyond Kr have scalar-relativistic core potentials, and lighter ones no relativity.", "search": "The learned potential OrbMol-v2 searched each molecule's shapes, conformers and spins. It sought the path from random guesses with the bonds half made, and by drawing the free molecules together, and followed each saddle down on both sides. Isomers of one complex are taken to interconvert freely.", "structures": "The lowest few forms of each molecule and the lowest path's saddles were relaxed in ωB97X-D3(BJ), in def2-TZVP with def2-SVP on C and H. So were that path's intermediates, and the reactants' complex and the deepest one where the potential binds them by over 34 kJ/mol, in one whole spin. That functional also gave the harmonic vibrations (by finite differences), the dipoles, the Mayer bond orders and the Hirshfeld charges, whose free atoms are spherical, spin-restricted Hartree–Fock ones.", "energies": "Single points on those structures in def2-TZVPD, with no counterpoise correction. ωB97M-V is the main method, and each molecule has the spin that is lowest in it. Open shells are unrestricted, and so is a singlet saddle, pair's complex or molecule with a partly filled d shell, where ωB97X-D3(BJ) finds that lower. Those states were tested for stability only in that functional, from which the others start. The d⁰ molecules of Cr, Ru and Os were tested too, unless a doubt says otherwise, but are taken as open shells only where all four functionals prefer that by 8 kJ/mol or more, since exact exchange favours it. Other singlet molecules are restricted and untested. r²SCAN has no exact exchange, and usually puts barriers too low. Spin–orbit coupling is left out, but for the levels of free O, OH and halogen atoms, which are from separate first-order PBE0 runs in our DFT code.", "CCSD(T)": "On restricted Hartree–Fock orbitals with a frozen core, in def2-TZVPP, plus MP2's change on going to def2-QZVPP. It isn't extrapolated to a complete basis. Transition metals' outer s and p shells, and the d shells of Ga to Br and In to I, are correlated in these valence bases with no counterpoise correction, which overbinds their saddles and complexes (by up to 26 kJ/mol, or 39%, in a few tests in MP2).", "thermal_terms": "Ideal gases at 1 bar, of rigid rotors with unscaled harmonic vibrations, each in one conformer. The entropy of modes under about 100 cm⁻¹ is damped by Grimme's formula. All the methods share these terms.", "rates": "Transition-state theory from the free reactants over each saddle, with Eckart's tunnelling. That is in series with their meeting, as hard spheres 5 Å across, and with the products' parting, by detailed balance with such a meeting (or for a single product, with its falling apart at kT/h). They're forward rates, in the limit of high pressure, with any complex in a steady state. An error of 10 kJ/mol changes one eightfold at 300 °C. The shared entropies' error can be tenfold too, and isn't in the spread."}, "known_errors": ["Against measurements on small molecules, ωB97M-V missed three of our five marks. Its reaction enthalpies are off by 7 kJ/mol on average (8%) in 27 cases with no transition metal, which passed, and by 20 (24%) in 14 with one, which missed. Its 16 rates of abstraction are off threefold on average, which passed. Its 12 other rates are off twentyfold, and their changes between like cases by 106%, which missed. The worst are its only two of transition metals: Ti(NMe2)4 with NH3 is ten million times too slow, for no known reason, and Fe(CO)4 with H2, which changes spin, 20,000 times too fast. Its 20 activation energies are off by 7 kJ/mol (42%), which missed. In that order CCSD(T), which lacks that Ti case, is off by 6%, 16%, elevenfold, eightfold and 21%. Four more cases have no calculated rate. Nearly all the rates are of silanes and germanes, and none is of Mo, W, Ru, Rh or Ir, nor of an exchange between centres, a silylation, an addition to an oxo or a transfer of O.", "In 47 random cases with a rate, most of them small, a separate search from other random starts gave one over ten times higher in 1 (2%), by 300,000 times, and over ten times lower in 2.", "DFT refines only the potential's lowest saddle for a stage, unless that fails. "], "molecules": {"TiF4": {"spin": "singlet", "reacting_bonds": ["Ti–F 1.74 Å, order 0.98"], "dipole_D": 0.0, "symmetry_number": 12}, "SiH(CH3)3": {"spin": "singlet", "reacting_bonds": ["Si–H 1.49 Å, order 0.94"], "charges_e": ["Si +0.36"], "dipole_D": 0.64, "symmetry_number": 3}, "TiHF3": {"spin": "singlet", "reacting_bonds": ["Ti–H 1.67 Å, order 0.97"], "dipole_D": 0.28, "symmetry_number": 3}, "SiF(CH3)3": {"spin": "singlet", "reacting_bonds": ["Si–F 1.62 Å, order 1.07"], "charges_e": ["Si +0.45"], "dipole_D": 1.9, "symmetry_number": 3}}, "reaction_enthalpy_at_298_K_kJ_mol": {"ωB97M-V": 34.5, "PW6B95-D3(BJ)": 41.7, "PBE0-D3(BJ)": 47.6, "r²SCAN-D4": 54.4, "CCSD(T)": 39.6, "range": "19.9 kJ/mol, 46% of their mean size", "signs": "agree"}, "of_which_zero_point_kJ_mol": -4.0, "reaction_entropy_at_298_K_J_mol_K": 13.5, "ωB97M-V_reaction_free_energy_at_1_bar_kJ_mol": {"100 °C": 29.4, "200 °C": 28.1, "300 °C": 26.6, "400 °C": 25.2}, "paths": [{"whole_spin": "singlet", "tries": 128, "path": "The lowest found. A lower one may exist.", "stages": [{"saddle_between": "the reactants' complex and the products' complex, by descents on the potential, whose saddle is like this one", "imaginary_mode_cm-1": "196i", "enthalpy_over_the_free_reactants_at_298_K_kJ_mol": {"ωB97M-V": 86.3, "PW6B95-D3(BJ)": 82.0, "PBE0-D3(BJ)": 85.3, "r²SCAN-D4": 82.4, "CCSD(T)": 85.3, "range": "4.3 kJ/mol, 5% of their mean size", "signs": "agree"}, "of_which_zero_point_kJ_mol": 3.6, "entropy_at_298_K_J_mol_K": -153.7, "parting": ["Ti–F 1.96 Å, order 0.46", "Si–H 1.73 Å, order 0.38"], "forming": ["Ti–H 1.76 Å, order 0.57", "Si–F 1.93 Å, order 0.47"], "other_bonds_between_the_two": ["Ti–Si 2.96 Å, order 0.23"], "charge_on_the_first_reactants_atoms_e": -0.14, "structure_Å": "Ti 0.00 0.00 0.00; F 0.26 -1.77 0.79; F 0.41 0.84 1.48; F -0.98 1.20 -0.85; F 1.30 -0.24 -1.15; C -3.24 -2.47 0.10; H -3.63 -2.01 1.02; H -3.68 -3.48 0.02; H -3.57 -1.86 -0.75; Si -1.36 -2.62 0.16; H -1.51 -0.91 -0.06; C -1.07 -3.88 1.51; H -1.29 -3.44 2.50; H -0.03 -4.24 1.52; H -1.75 -4.73 1.37; C -0.70 -3.10 -1.51; H -0.96 -2.36 -2.29; H -1.16 -4.06 -1.80; H 0.39 -3.23 -1.50"}], "lowest_complexes_found": [{"what": "the products' complex", "enthalpy_over_the_free_reactants_at_298_K_kJ_mol": {"ωB97M-V": -2.2, "PW6B95-D3(BJ)": 4.4, "PBE0-D3(BJ)": 14.5, "r²SCAN-D4": 15.6, "range": "17.8 kJ/mol, 194% of their mean size", "signs": "differ"}, "entropy_at_298_K_J_mol_K": -134.4, "parting": ["Ti–F 2.24 Å, order 0.21", "Si–H 4.09 Å, order 0.00"], "forming": ["Ti–H 1.67 Å, order 0.97", "Si–F 1.67 Å, order 0.81"], "charge_on_the_first_reactants_atoms_e": -0.2}]}], "rates": {"°C": [100, 200, 300, 400], "log10_rate_constant_cm3_per_molecule_and_s": {"ωB97M-V": [-26.6, -24.0, -22.2, -21.0], "PW6B95-D3(BJ)": [-26.0, -23.5, -21.8, -20.6], "PBE0-D3(BJ)": [-26.5, -23.9, -22.1, -20.9], "r²SCAN-D4": [-26.1, -23.5, -21.9, -20.7], "CCSD(T)": [-26.5, -23.9, -22.1, -20.9], "range": [0.6, 0.5, 0.4, 0.4]}, "ωB97M-V_log10_chance_per_collision": [-17.1, -14.5, -12.8, -11.6], "ωB97M-V_limited_at_300_°C_by": "a saddle", "ωB97M-V_tunnelling_factor_at_the_highest_saddle": [1.0, 1.0, 1.0, 1.0]}, "run_times": ["search over shapes, conformers and spins, with the learned potential OrbMol-v2, 4 runs (5 to 14 atoms): 16 to 20 s each on 4 vCPUs (AMD EPYC, Intel Xeon).", "ωB97X-D3(BJ) relaxations and vibrations, and single points in four functionals, in PySCF, 2 runs (5 to 14 atoms): 105 to 220 s each on 8 vCPUs (AMD EPYC, Intel Xeon).", "ωB97X-D3(BJ) relaxations and vibrations, and single points in four functionals, in PySCF, 2 runs (5 to 14 atoms): 113 to 213 s each on 4 vCPUs (AMD EPYC).", "search for a reaction's path, with the learned potential OrbMol-v2, 2 runs (19 atoms): 306 to 737 s each on 16 vCPUs (AMD EPYC, Intel Xeon).", "ωB97X-D3(BJ) saddle search and vibrations, and single points in four functionals, in PySCF (19 atoms): 1,113 s on 16 vCPUs (AMD EPYC).", "ωB97X-D3(BJ) relaxation of a complex, its vibrations, and single points in four functionals, in PySCF (19 atoms): 842 s on 16 vCPUs (Intel Xeon).", "CCSD(T) in a triple-zeta basis, and MP2 in that and a quadruple-zeta one, in PySCF (19 atoms): 6,165 s on 32 vCPUs (AMD EPYC).", "CCSD(T) in a triple-zeta basis, and MP2 in that and a quadruple-zeta one, in PySCF, 4 runs (5 to 14 atoms): 88 to 721 s each on 8 vCPUs (AMD EPYC, Intel Xeon)."]}